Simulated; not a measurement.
{"reaction": "HfF4 + SiH4 → Hf(SiH3)F3 + HF", "what": "Silylation in the gas: the SiH3 of SiH4 takes the place of F on Hf, and that leaves with its H.", "about": "One reaction of two uncharged molecules in the gas. The first is a precursor for atomic layer or chemical vapour deposition, a fragment of one or the product of its earlier exchanges, and the other a co-reactant, etchant, by-product or radical that it may meet. Such reactions run where doses overlap, and are only analogues of those on a surface. The reaction was listed by rule, so the same pair may react faster in another way, and its molecules may never have been made. Each is taken as a monomer, though some, such as BH3 and many of Al's, dimerise. Formulas show which atoms are joined, and no multiple bonds.", "method": {"program": "PySCF 2.15.1, in Gaussian basis sets with density fitting. Elements beyond Kr have scalar-relativistic core potentials, and lighter ones no relativity.", "search": "The learned potential OrbMol-v2 searched each molecule's shapes, conformers and spins. It sought the path from random guesses with the bonds half made, and by drawing the free molecules together, and followed each saddle down on both sides. Isomers of one complex are taken to interconvert freely.", "structures": "The lowest few forms of each molecule and the lowest path's saddles were relaxed in ωB97X-D3(BJ), in def2-TZVP with def2-SVP on C and H. So were that path's intermediates, and the reactants' complex and the deepest one where the potential binds them by over 34 kJ/mol, in one whole spin. That functional also gave the harmonic vibrations (by finite differences), the dipoles, the Mayer bond orders and the Hirshfeld charges, whose free atoms are spherical, spin-restricted Hartree–Fock ones.", "energies": "Single points on those structures in def2-TZVPD, with no counterpoise correction. ωB97M-V is the main method, and each molecule has the spin that is lowest in it. Open shells are unrestricted, and so is a singlet saddle, pair's complex or molecule with a partly filled d shell, where ωB97X-D3(BJ) finds that lower. Those states were tested for stability only in that functional, from which the others start. The d⁰ molecules of Cr, Ru and Os were tested too, unless a doubt says otherwise, but are taken as open shells only where all four functionals prefer that by 8 kJ/mol or more, since exact exchange favours it. Other singlet molecules are restricted and untested. r²SCAN has no exact exchange, and usually puts barriers too low. Spin–orbit coupling is left out, but for the levels of free O, OH and halogen atoms, which are from separate first-order PBE0 runs in our DFT code.", "CCSD(T)": "On restricted Hartree–Fock orbitals with a frozen core, in def2-TZVPP, plus MP2's change on going to def2-QZVPP. It isn't extrapolated to a complete basis. Transition metals' outer s and p shells, and the d shells of Ga to Br and In to I, are correlated in these valence bases with no counterpoise correction, which overbinds their saddles and complexes (by up to 26 kJ/mol, or 39%, in a few tests in MP2).", "thermal_terms": "Ideal gases at 1 bar, of rigid rotors with unscaled harmonic vibrations, each in one conformer. The entropy of modes under about 100 cm⁻¹ is damped by Grimme's formula. All the methods share these terms.", "rates": "Transition-state theory from the free reactants over each saddle, with Eckart's tunnelling. That is in series with their meeting, as hard spheres 5 Å across, and with the products' parting, by detailed balance with such a meeting (or for a single product, with its falling apart at kT/h). They're forward rates, in the limit of high pressure, with any complex in a steady state. An error of 10 kJ/mol changes one eightfold at 300 °C. The shared entropies' error can be tenfold too, and isn't in the spread."}, "known_errors": ["Against measurements on small molecules, ωB97M-V missed three of our five marks. Its reaction enthalpies are off by 7 kJ/mol on average (8%) in 27 cases with no transition metal, which passed, and by 20 (24%) in 14 with one, which missed. Its 16 rates of abstraction are off threefold on average, which passed. Its 12 other rates are off twentyfold, and their changes between like cases by 106%, which missed. The worst are its only two of transition metals: Ti(NMe2)4 with NH3 is ten million times too slow, for no known reason, and Fe(CO)4 with H2, which changes spin, 20,000 times too fast. Its 20 activation energies are off by 7 kJ/mol (42%), which missed. In that order CCSD(T), which lacks that Ti case, is off by 6%, 16%, elevenfold, eightfold and 21%. Four more cases have no calculated rate. Nearly all the rates are of silanes and germanes, and none is of Mo, W, Ru, Rh or Ir, nor of an exchange between centres, a silylation, an addition to an oxo or a transfer of O.", "In 47 random cases with a rate, most of them small, a separate search from other random starts gave one over ten times higher in 1 (2%), by 300,000 times, and over ten times lower in 2.", "DFT refines only the potential's lowest saddle for a stage, unless that fails. "], "molecules": {"HfF4": {"spin": "singlet", "reacting_bonds": ["Hf–F 1.90 Å, order 0.98"], "charges_e": ["Hf +1.07"], "dipole_D": 0.01, "symmetry_number": 12}, "SiH4": {"spin": "singlet", "reacting_bonds": ["H–Si 1.48 Å, order 0.96"], "dipole_D": 0.0, "symmetry_number": 12}, "Hf(SiH3)F3": {"spin": "singlet", "reacting_bonds": ["Hf–Si 2.71 Å, order 0.93"], "charges_e": ["Hf +0.89"], "dipole_D": 0.34, "symmetry_number": 3}, "HF": {"spin": "singlet", "reacting_bonds": ["H–F 0.93 Å, order 0.97"], "dipole_D": 1.9, "symmetry_number": 1}}, "reaction_enthalpy_at_298_K_kJ_mol": {"ωB97M-V": 222.0, "PW6B95-D3(BJ)": 215.8, "PBE0-D3(BJ)": 205.6, "r²SCAN-D4": 224.5, "CCSD(T)": 219.1, "range": "18.9 kJ/mol, 9% of their mean size", "signs": "agree"}, "of_which_zero_point_kJ_mol": 0.1, "reaction_entropy_at_298_K_J_mol_K": 22.5, "ωB97M-V_reaction_free_energy_at_1_bar_kJ_mol": {"100 °C": 214.0, "200 °C": 212.1, "300 °C": 210.0, "400 °C": 207.9}, "paths": [{"whole_spin": "singlet", "tries": 192, "path": "The lowest found. A lower one may exist.", "stages": [{"saddle_between": "the reactants' complex and the products' complex, by descents in DFT", "imaginary_mode_cm-1": "410i", "enthalpy_over_the_free_reactants_at_298_K_kJ_mol": {"ωB97M-V": 200.1, "PW6B95-D3(BJ)": 196.1, "PBE0-D3(BJ)": 180.7, "r²SCAN-D4": 183.6, "CCSD(T)": 202.3, "range": "21.6 kJ/mol, 11% of their mean size", "signs": "agree"}, "of_which_zero_point_kJ_mol": -0.3, "entropy_at_298_K_J_mol_K": -118.5, "parting": ["Hf–F 2.21 Å, order 0.39", "H–Si 2.00 Å, order 0.25"], "forming": ["Hf–Si 2.85 Å, order 0.65", "H–F 1.06 Å, order 0.59"], "charge_on_the_first_reactants_atoms_e": -0.05, "structure_Å": "Hf 0.00 0.00 0.00; F -1.16 1.14 0.97; F 1.03 1.75 -0.88; F -0.98 -1.63 -0.12; F 1.60 -0.52 0.89; Si -0.21 -0.20 -2.84; H 0.30 0.69 -3.92; H 0.39 -1.55 -3.04; H -1.69 -0.30 -2.97; H 0.67 1.19 -1.71"}], "lowest_complexes_found": [{"what": "the products' complex", "enthalpy_over_the_free_reactants_at_298_K_kJ_mol": {"ωB97M-V": 181.5, "PW6B95-D3(BJ)": 178.3, "PBE0-D3(BJ)": 168.0, "r²SCAN-D4": 179.3, "range": "13.5 kJ/mol, 8% of their mean size", "signs": "agree"}, "entropy_at_298_K_J_mol_K": -109.7, "parting": ["Hf–F 2.40 Å, order 0.23", "H–Si 2.39 Å, order 0.06"], "forming": ["Hf–Si 2.75 Å, order 0.83", "H–F 0.96 Å, order 0.84"], "charge_on_the_first_reactants_atoms_e": -0.09}]}], "rates": {"°C": [100, 200, 300, 400], "log10_rate_constant_cm3_per_molecule_and_s": {"ωB97M-V": [-40.7, -34.6, -30.6, -27.7], "PW6B95-D3(BJ)": [-40.1, -34.1, -30.2, -27.4], "PBE0-D3(BJ)": [-38.0, -32.4, -28.8, -26.2], "r²SCAN-D4": [-39.6, -33.1, -29.2, -26.5], "CCSD(T)": [-41.0, -34.8, -30.8, -27.9], "range": [3.0, 2.4, 2.0, 1.7]}, "ωB97M-V_log10_chance_per_collision": [-31.3, -25.2, -21.3, -18.5], "ωB97M-V_limited_at_300_°C_by": "a saddle", "ωB97M-V_tunnelling_factor_at_the_highest_saddle": [1.0, 1.0, 1.0, 1.0]}, "run_times": ["search over shapes, conformers and spins, with the learned potential OrbMol-v2, 4 runs (2 to 8 atoms): 10 to 16 s each on 4 vCPUs (AMD EPYC, Intel Xeon).", "ωB97X-D3(BJ) relaxations and vibrations, and single points in four functionals, in PySCF, 2 runs (5 to 8 atoms): 80 to 193 s each on 8 vCPUs (AMD EPYC).", "ωB97X-D3(BJ) relaxations and vibrations, and single points in four functionals, in PySCF, 2 runs (2 to 5 atoms): 10 to 24 s each on 4 vCPUs (AMD EPYC).", "search for a reaction's path, with the learned potential OrbMol-v2, 2 runs (10 atoms): 168 to 300 s each on 16 vCPUs (AMD EPYC).", "ωB97X-D3(BJ) saddle search and vibrations, and single points in four functionals, in PySCF (10 atoms): 835 s on 8 vCPUs (Intel Xeon).", "ωB97X-D3(BJ) relaxation of a complex, its vibrations, and single points in four functionals, in PySCF (10 atoms): 332 s on 8 vCPUs (AMD EPYC).", "CCSD(T) in a triple-zeta basis, and MP2 in that and a quadruple-zeta one, in PySCF (10 atoms): 894 s on 16 vCPUs (AMD EPYC).", "CCSD(T) in a triple-zeta basis, and MP2 in that and a quadruple-zeta one, in PySCF, 2 runs (5 to 8 atoms): 209 to 550 s each on 8 vCPUs (AMD EPYC).", "CCSD(T) in a triple-zeta basis, and MP2 in that and a quadruple-zeta one, in PySCF, 2 runs (2 to 5 atoms): 4 to 38 s each on 4 vCPUs (AMD EPYC)."]}